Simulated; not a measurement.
{"series": "Wet etching by water, helped by H₃PO₄, with 3 further water molecules: Si–H, with SiH₃ or GeH₃ on the centre", "what_changes": "the number of GeH₃ groups on the centre", "about": "These values are gathered from the members' own records, and the series may have further members that aren't given here. A pair of members is compared in the methods that have both. The methods disagree on it if two put it in opposite orders, each by more than any stated margin, and it's otherwise too close to tell if one is within that margin. Signs are counted likewise. A percentage is null where the mean size is within the margin. Agreement between methods doesn't show that they're right.", "quantities": [{"quantity": "the free-energy barrier at 25 °C, in kJ/mol, as the largest rise from the separate reactants, their complex or an intermediate", "methods_and_checks": ["Each cluster is a free molecule, whose name gives the bond that breaks after a dash, or as atoms 1 and 2 of its SMILES, and one step's rate isn't a film's etch rate. The functionals' values are def2-TZVPD single points by PySCF 2.15.1, in SMD water unless another continuum is named, on B3LYP-D4's structures, which a learned potential proposed, and with B3LYP-D4's vibrations. Any CCSD(T) is Psi4 1.11's DLPNO, with MP2's correction to the basis limit and ωB97M-V's solvation. The separate reactants are the cluster alone, and the etchant with its waters, each at 1 mol/L but for water, which is pure. Every method's barrier is along the path whose top is the lowest found by ωB97M-V, though it may start from a minimum beside that path, and every method's highest free energy is on that same path, which needn't be the lowest by the other methods. These calculations missed their check against measurements. ωB97M-V's barriers are 13 kJ/mol (17%) off on average for molecules in water, and order 49 of 53 clearly different pairs rightly, but its differences are about as far off as the measured ones are large. Against films' etch rates it's 27 kJ/mol (30%) off for Si, Ge and their compounds, and 44 (54%) too low for metals' oxides. It orders only 24 of 35 clear pairs of films rightly, and wrongly makes nitride faster than silica in dilute HF, and Ge slower than Si in H₂O₂.", "Water's own path also runs in such a bath, so a barrier above water's doesn't mean that this etchant slows the step."], "members": [{"member": "Si(SiH₃)₃–H", "note": "Direct.", "ωB97M-V": 148.3, "PBE0-D3(BJ)": 140.5, "r²SCAN-D4": 133.2, "LC-ωPBE-D3(BJ)": 144.3, "ωB97M-V in C-PCM": 157.5}, {"member": "Si(GeH₃)₃–H", "note": "Direct.", "ωB97M-V": 147.6, "PBE0-D3(BJ)": 140.0, "r²SCAN-D4": 132.2, "LC-ωPBE-D3(BJ)": 142.7, "ωB97M-V in C-PCM": 159.5}], "agreement": {"margin": 4.0, "all methods": {"on_each_member's_sign": {"agree": 2, "disagree": 0}, "on_each_pair's_order": {"agree": 0, "disagree": 0, "too_close_to_tell": 1}}, "PBE0-D3(BJ) against ωB97M-V": {"on_each_member's_sign": {"agree": 2, "disagree": 0}, "on_each_pair's_order": {"agree": 0, "disagree": 0, "too_close_to_tell": 1}, "mean_difference": -7.7, "mean_absolute_difference_as_percent_of_the_mean_size": 5.2, "mean_absolute_difference_in_changes_between_members_as_percent_of_their_mean_size": null}, "r²SCAN-D4 against ωB97M-V": {"on_each_member's_sign": {"agree": 2, "disagree": 0}, "on_each_pair's_order": {"agree": 0, "disagree": 0, "too_close_to_tell": 1}, "mean_difference": -15.3, "mean_absolute_difference_as_percent_of_the_mean_size": 10.3, "mean_absolute_difference_in_changes_between_members_as_percent_of_their_mean_size": null}, "LC-ωPBE-D3(BJ) against ωB97M-V": {"on_each_member's_sign": {"agree": 2, "disagree": 0}, "on_each_pair's_order": {"agree": 0, "disagree": 0, "too_close_to_tell": 1}, "mean_difference": -4.45, "mean_absolute_difference_as_percent_of_the_mean_size": 3.0, "mean_absolute_difference_in_changes_between_members_as_percent_of_their_mean_size": null}, "ωB97M-V in C-PCM against ωB97M-V": {"on_each_member's_sign": {"agree": 2, "disagree": 0}, "on_each_pair's_order": {"agree": 0, "disagree": 0, "too_close_to_tell": 1}, "mean_difference": 10.5, "mean_absolute_difference_as_percent_of_the_mean_size": 7.1, "mean_absolute_difference_in_changes_between_members_as_percent_of_their_mean_size": null}}}, {"quantity": "the path's highest free energy above the separate reactants at 25 °C, in kJ/mol", "methods_and_checks": ["Each cluster is a free molecule, whose name gives the bond that breaks after a dash, or as atoms 1 and 2 of its SMILES, and one step's rate isn't a film's etch rate. The functionals' values are def2-TZVPD single points by PySCF 2.15.1, in SMD water unless another continuum is named, on B3LYP-D4's structures, which a learned potential proposed, and with B3LYP-D4's vibrations. Any CCSD(T) is Psi4 1.11's DLPNO, with MP2's correction to the basis limit and ωB97M-V's solvation. The separate reactants are the cluster alone, and the etchant with its waters, each at 1 mol/L but for water, which is pure. Every method's barrier is along the path whose top is the lowest found by ωB97M-V, though it may start from a minimum beside that path, and every method's highest free energy is on that same path, which needn't be the lowest by the other methods. These calculations missed their check against measurements. ωB97M-V's barriers are 13 kJ/mol (17%) off on average for molecules in water, and order 49 of 53 clearly different pairs rightly, but its differences are about as far off as the measured ones are large. Against films' etch rates it's 27 kJ/mol (30%) off for Si, Ge and their compounds, and 44 (54%) too low for metals' oxides. It orders only 24 of 35 clear pairs of films rightly, and wrongly makes nitride faster than silica in dilute HF, and Ge slower than Si in H₂O₂.", "Water's own path also runs in such a bath, so a barrier above water's doesn't mean that this etchant slows the step."], "members": [{"member": "Si(SiH₃)₃–H", "ωB97M-V": 148.3, "PBE0-D3(BJ)": 140.5, "r²SCAN-D4": 133.2, "LC-ωPBE-D3(BJ)": 144.3, "ωB97M-V in C-PCM": 157.5}, {"member": "Si(GeH₃)₃–H", "ωB97M-V": 147.6, "PBE0-D3(BJ)": 140.0, "r²SCAN-D4": 132.2, "LC-ωPBE-D3(BJ)": 142.7, "ωB97M-V in C-PCM": 159.5}], "agreement": {"margin": 4.0, "all methods": {"on_each_member's_sign": {"agree": 2, "disagree": 0}, "on_each_pair's_order": {"agree": 0, "disagree": 0, "too_close_to_tell": 1}}, "PBE0-D3(BJ) against ωB97M-V": {"on_each_member's_sign": {"agree": 2, "disagree": 0}, "on_each_pair's_order": {"agree": 0, "disagree": 0, "too_close_to_tell": 1}, "mean_difference": -7.7, "mean_absolute_difference_as_percent_of_the_mean_size": 5.2, "mean_absolute_difference_in_changes_between_members_as_percent_of_their_mean_size": null}, "r²SCAN-D4 against ωB97M-V": {"on_each_member's_sign": {"agree": 2, "disagree": 0}, "on_each_pair's_order": {"agree": 0, "disagree": 0, "too_close_to_tell": 1}, "mean_difference": -15.3, "mean_absolute_difference_as_percent_of_the_mean_size": 10.3, "mean_absolute_difference_in_changes_between_members_as_percent_of_their_mean_size": null}, "LC-ωPBE-D3(BJ) against ωB97M-V": {"on_each_member's_sign": {"agree": 2, "disagree": 0}, "on_each_pair's_order": {"agree": 0, "disagree": 0, "too_close_to_tell": 1}, "mean_difference": -4.45, "mean_absolute_difference_as_percent_of_the_mean_size": 3.0, "mean_absolute_difference_in_changes_between_members_as_percent_of_their_mean_size": null}, "ωB97M-V in C-PCM against ωB97M-V": {"on_each_member's_sign": {"agree": 2, "disagree": 0}, "on_each_pair's_order": {"agree": 0, "disagree": 0, "too_close_to_tell": 1}, "mean_difference": 10.5, "mean_absolute_difference_as_percent_of_the_mean_size": 7.1, "mean_absolute_difference_in_changes_between_members_as_percent_of_their_mean_size": null}}}]}